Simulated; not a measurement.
{"formula": "Ta3CrAl2C", "space_group": "Fd-3m", "property": "orbital make-up of the electronic states", "method": {"name": "r²SCAN, with Löwdin's projections of the states", "program": "our DFT code", "known_error": "In our tests on 61 crystals, our DFT code and VASP agreed within 0.05 eV on a centre and 1 point on a share nine times in ten, but another choice of orbitals often changes a share by 10 to 60% of itself, and typically moves a centre by 0.1 eV, or by 0.3 for an early metal's d and 0.7 for a metal's p."}, "notes": ["Our DFT code projects the states on free atoms' orbitals, made orthogonal by Löwdin's method, and our own script averages over energy, so counts and shares are approximate.", "A shell's centre is the mean energy of the middle 80% of its filled states, over all its element's atoms, and its marks are the means around their 10% and 90% points. Its count includes its share of the bonds, so a formally empty shell has one too.", "Energies are from the Fermi level, and states are counted down to −17 eV. A shell may have gaps between its marks, so its centre is a mean and needn't be a level. Weight in a distant band can pull a mark far out, and the centre too.", "Densities of states are of both spins, and are converged to about 5%, except beside narrow peaks and in dips. Those at the Fermi level are averaged over about 0.1 eV, so beside a steep edge they take in its tail.", "The rest of the states lies in shells that aren't named, such as most elements' outer s, or in no orbital, as between the atoms. Most metals' empty p shells aren't projected on, so their neighbours' counts and shares take in part of that weight.", "These states are calculated without spin–orbit coupling, which would split Ta 5d.", "The remaining notes are on the crystal's structure and ground state.", "r²SCAN can give a metal moments that are too large, or that the real one lacks, and can choose the wrong order."], "structure": {"origin_choice": 2, "cell": {"a": 11.682}, "sites": [["Ta", "48f", 0.4323, 0.125, 0.125], ["Cr", "16c", 0, 0, 0], ["Al", "32e", 0.2096, 0.2096, 0.2096], ["C", "16d", 0.5, 0.5, 0.5]], "relaxed_in": "r²SCAN", "starting_structure": "a guess, made by putting other elements into another crystal's structure, and relaxing or resizing it with learned potentials"}, "values": {"filled_shells": {"Ta 5d": {"electrons_per_atom": 3.9, "centre_eV": -2.73, "lower_mark_eV": -6.6, "upper_mark_eV": -0.8}, "Cr 3d": {"electrons_per_atom": 5.2, "centre_eV": -2.0, "lower_mark_eV": -4.1, "upper_mark_eV": -0.6}, "Al 3p": {"electrons_per_atom": 2.4, "centre_eV": -3.27, "lower_mark_eV": -7.0, "upper_mark_eV": -0.9}, "C 2p": {"electrons_per_atom": 3.3, "centre_eV": -4.44, "lower_mark_eV": -6.5, "upper_mark_eV": -2.4}}, "states_at_the_fermi_level_per_eV_per_atom": 0.29, "mean_states_per_eV_per_atom_in_ranges_from_the_fermi_level": {"−1.5 to 0 eV": 0.64, "−0.3 to 0 eV": 0.29, "0 to 0.3 eV": 0.29, "0 to 1.5 eV": 0.48}, "shares_at_the_fermi_level_percent": {"Ta 5d": 50, "Cr 3d": 31, "Al 3p": 10, "C 2p": 3, "the rest": 7}, "states_at_the_fermi_level_per_eV_per_atom_of_its_element": {"Ta 5d": 0.34, "Cr 3d": 0.63, "Al 3p": 0.097, "C 2p": 0.053}}, "ground_state": {"method": "r²SCAN", "program": "our DFT code", "energy_above_hull_meV_per_atom": 0, "magnetic_order": "ferromagnetic"}, "notes_on_the_results": {"notes": ["Within 1.5 eV of the Fermi level the density of states, per eV and atom and averaged over about 0.1 eV, is highest (1.08) at the lower end of that range. Within 1.5 eV of the Fermi level it is lowest (0.27) at +0.20 eV."]}, "run_times": {"this_property": ["Our DFT code, r²SCAN single point with density of states (28 atoms, 6×6×6 k-mesh, 10×10×10 k-mesh for the density of states, spin-polarised): 56 s on 16 vCPUs (AMD EPYC)."]}}